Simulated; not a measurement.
{"series": "Adsorption of SOCl2 on Ru(0001)", "what_changes": "how the surface is ended", "about": "These values are gathered from the members' own records, and the series may have further members that aren't given here. A pair of members is compared in the methods that have both. The methods disagree on it if two put it in opposite orders, each by more than any stated margin, and it's otherwise too close to tell if one is within that margin. Signs are counted likewise. A percentage is null where the mean size is within the margin. Agreement between methods doesn't show that they're right.", "quantities": [{"quantity": "adsorption energy, in eV", "methods_and_checks": ["Plane-wave PAW DFT, with one adsorbate in a periodic slab's cell. A learned potential proposed the poses, r²SCAN+rVV10 relaxed the best, and the other functionals took its lowest structure, which they relaxed again on metals and left as it was elsewhere, so another form may be lower in them. Each value is for the lowest structure found in which the adsorbate stays whole, counted from the clean slab and the free adsorbate, and is negative for binding. A member that reacted in every start, or in effect in its lowest structure, is missing. Reactions weren't searched for and no barrier was calculated, so a member with no remark on a lower product may be only metastable too. Members can also differ in their cell, as each one's coverage shows, and unlike surfaces in their slab's thickness and in how fully they're ended."], "members": [{"member": "Ru(0001), with a full layer of H in fcc hollows", "note": "1.0 per nm²; no bond to the surface; its class is unchecked against measurements", "r²SCAN+rVV10": -0.4, "rev-vdW-DF2": -0.35, "vdW-DF2": -0.35}, {"member": "Ru(0001), with a quarter layer of O in hcp hollows (2×2)", "note": "1.0 per nm²; O bonded to the surface's Ru at 2.22 Å; the search also met a lower product of a reaction, at -5.49 eV in r²SCAN+rVV10; its class is unchecked against measurements", "r²SCAN+rVV10": -0.94, "rev-vdW-DF2": -0.76, "vdW-DF2": -0.58}], "agreement": {"margin": 0.05, "all methods": {"on_each_member's_sign": {"agree": 2, "disagree": 0}, "on_each_pair's_order": {"agree": 1, "disagree": 0}}, "rev-vdW-DF2 against r²SCAN+rVV10": {"on_each_member's_sign": {"agree": 2, "disagree": 0}, "on_each_pair's_order": {"agree": 1, "disagree": 0}, "mean_difference": 0.115, "mean_absolute_difference_as_percent_of_the_mean_size": 17.2, "mean_absolute_difference_in_changes_between_members_as_percent_of_their_mean_size": 24.1}, "vdW-DF2 against r²SCAN+rVV10": {"on_each_member's_sign": {"agree": 2, "disagree": 0}, "on_each_pair's_order": {"agree": 1, "disagree": 0}, "mean_difference": 0.205, "mean_absolute_difference_as_percent_of_the_mean_size": 30.6, "mean_absolute_difference_in_changes_between_members_as_percent_of_their_mean_size": 57.4}}}]}